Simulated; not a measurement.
{"reaction": "ReF6 + SiH3N(CH3)2 → Re(N(CH3)2)F5 + SiH3F", "what": "Exchange of ligands in the gas: F on Re changes places with N(CH3)2 on the Si of SiH3N(CH3)2.", "about": "One reaction of two uncharged molecules in the gas. The first is a precursor for atomic layer or chemical vapour deposition, a fragment of one or the product of its earlier exchanges, and the other a co-reactant, etchant, by-product or radical that it may meet. Such reactions run where doses overlap, and are only analogues of those on a surface. The reaction was listed by rule, so the same pair may react faster in another way, and its molecules may never have been made. Each is taken as a monomer, though some, such as BH3 and many of Al's, dimerise. Formulas show which atoms are joined, and no multiple bonds.", "method": {"program": "PySCF 2.15.1, in Gaussian basis sets with density fitting. Elements beyond Kr have scalar-relativistic core potentials, and lighter ones no relativity.", "search": "The learned potential OrbMol-v2 searched each molecule's shapes, conformers and spins. It sought the path from random guesses with the bonds half made, and by drawing the free molecules together, and followed each saddle down on both sides. Isomers of one complex are taken to interconvert freely.", "structures": "The lowest few forms of each molecule and the lowest path's saddles were relaxed in ωB97X-D3(BJ), in def2-TZVP with def2-SVP on C and H. So were that path's intermediates, and the reactants' complex and the deepest one where the potential binds them by over 34 kJ/mol, in one whole spin. That functional also gave the harmonic vibrations (by finite differences), the dipoles, the Mayer bond orders and the Hirshfeld charges, whose free atoms are spherical, spin-restricted Hartree–Fock ones.", "energies": "Single points on those structures in def2-TZVPD, with no counterpoise correction. ωB97M-V is the main method, and each molecule has the spin that is lowest in it. Open shells are unrestricted, and so is a singlet saddle, pair's complex or molecule with a partly filled d shell, where ωB97X-D3(BJ) finds that lower. Those states were tested for stability only in that functional, from which the others start. The d⁰ molecules of Cr, Ru and Os were tested too, unless a doubt says otherwise, but are taken as open shells only where all four functionals prefer that by 8 kJ/mol or more, since exact exchange favours it. Other singlet molecules are restricted and untested. r²SCAN has no exact exchange, and usually puts barriers too low. Spin–orbit coupling is left out, but for the levels of free O, OH and halogen atoms, which are from separate first-order PBE0 runs in our DFT code.", "thermal_terms": "Ideal gases at 1 bar, of rigid rotors with unscaled harmonic vibrations, each in one conformer. The entropy of modes under about 100 cm⁻¹ is damped by Grimme's formula. All the methods share these terms."}, "known_errors": ["Against measurements on small molecules, ωB97M-V missed three of our five marks. Its reaction enthalpies are off by 7 kJ/mol on average (8%) in 27 cases with no transition metal, which passed, and by 20 (24%) in 14 with one, which missed. Its 16 rates of abstraction are off threefold on average, which passed. Its 12 other rates are off twentyfold, and their changes between like cases by 106%, which missed. The worst are its only two of transition metals: Ti(NMe2)4 with NH3 is ten million times too slow, for no known reason, and Fe(CO)4 with H2, which changes spin, 20,000 times too fast. Its 20 activation energies are off by 7 kJ/mol (42%), which missed. In that order CCSD(T), which lacks that Ti case, is off by 6%, 16%, elevenfold, eightfold and 21%. Four more cases have no calculated rate. Nearly all the rates are of silanes and germanes, and none is of Mo, W, Ru, Rh or Ir, nor of an exchange between centres, a silylation, an addition to an oxo or a transfer of O.", "In 47 random cases with a rate, most of them small, a separate search from other random starts gave one over ten times higher in 1 (2%), by 300,000 times, and over ten times lower in 2.", "DFT refines only the potential's lowest saddle for a stage, unless that fails. "], "molecules": {"ReF6": {"spin": "doublet", "reacting_bonds": ["Re–F 1.82 Å, order 1.07"], "charges_e": ["Re +0.92"], "dipole_D": 0.0, "symmetry_number": 24}, "SiH3N(CH3)2": {"spin": "singlet", "reacting_bonds": ["Si–N 1.72 Å, order 1.11"], "charges_e": ["Si +0.34"], "dipole_D": 1.06, "symmetry_number": 1}, "Re(N(CH3)2)F5": {"spin": "doublet", "reacting_bonds": ["Re–N 1.89 Å, order 1.39"], "charges_e": ["Re +0.80"], "dipole_D": 6.98, "symmetry_number": 2}, "SiH3F": {"spin": "singlet", "reacting_bonds": ["Si–F 1.61 Å, order 1.06"], "charges_e": ["Si +0.43"], "dipole_D": 1.32, "symmetry_number": 3}}, "reaction_enthalpy_at_298_K_kJ_mol": {"ωB97M-V": -155.5, "PW6B95-D3(BJ)": -164.3, "PBE0-D3(BJ)": -156.8, "r²SCAN-D4": -155.9, "range": "8.8 kJ/mol, 6% of their mean size", "signs": "agree"}, "of_which_zero_point_kJ_mol": 2.4, "reaction_entropy_at_298_K_J_mol_K": -3.2, "ωB97M-V_reaction_free_energy_at_1_bar_kJ_mol": {"100 °C": -153.7, "200 °C": -152.4, "300 °C": -150.9, "400 °C": -149.3}, "paths": [{"whole_spin": "doublet", "tries": 152, "path": "The lowest found, which DFT didn't confirm whole, so it has no rate. A lower one may exist.", "stages": [{"no_saddle_in_DFT": "The potential has one between the reactants' complex and the products' complex. DFT converged one from it, but its descents didn't reach those minima.", "electronic_energy_of_the_potentials_saddle_over_the_free_reactants_kJ_mol": {"ωB97M-V": -22.8, "PW6B95-D3(BJ)": -26.8, "PBE0-D3(BJ)": -11.5, "r²SCAN-D4": -20.8, "range": "15.3 kJ/mol, 75% of their mean size", "signs": "agree"}}]}], "doubts": ["An open 5d shell has strong spin–orbit coupling, which is left out, and can move these energies by tens of kJ/mol."], "run_times": ["search over shapes, conformers and spins, with the learned potential OrbMol-v2, 4 runs (5 to 15 atoms): 13 to 44 s each on 4 vCPUs (AMD EPYC, Intel Xeon).", "ωB97X-D3(BJ) relaxations and vibrations, and single points in four functionals, in PySCF (7 atoms): 1,198 s on 16 vCPUs (AMD EPYC).", "ωB97X-D3(BJ) relaxations and vibrations, and single points in four functionals, in PySCF, 2 runs (5 to 13 atoms): 30 to 245 s each on 4 vCPUs (AMD EPYC).", "ωB97X-D3(BJ) relaxations and vibrations, and single points in four functionals, in PySCF (15 atoms): 2,067 s on 8 vCPUs (AMD EPYC).", "search for a reaction's path, with the learned potential OrbMol-v2, 2 runs (20 atoms): 370 to 1,098 s each on 16 vCPUs (Intel Xeon).", "ωB97X-D3(BJ) saddle search and vibrations, and single points in four functionals, in PySCF (20 atoms): 17,617 s on 16 vCPUs (Intel Xeon)."]}